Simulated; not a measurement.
{"material": "amorphous Sb₁₁Ge₈Te₆₉.₇Se₁₁.₃", "family": "chalcogenide glasses", "design": {"Ge": 8, "As": 0, "Sb": 11, "Si": 0, "Ga": 0, "chalcogens": {"Te": 86, "Se": 14}}, "nominal_atomic_percent": {"Sb": 11, "Ge": 8, "Te": 69.66, "Se": 11.34}, "method": "One small cell of this glass, which a learned potential quenched from the melt. r²SCAN-D3 in the DFT code relaxed the atoms without spin, in a cell whose volume the potential had set, and HSE06 was run on the result. A gap lies between a cell's highest filled and lowest empty levels at Γ. The gap without tail states leaves about four orbitals per hundred atoms out of each band. The formation energy is from the elements' crystals, with no correction. The quench is many orders of magnitude faster than any real melt's, and the glass has no hydrogen or pores, so a deposited film may be denser or lighter. This composition may crystallise or unmix when it is really melted. In tests r²SCAN-D3 lowered the potential's resting cells by 20 to 75 meV/atom, so the potential's structures are approximate.", "check_against_measurements": "None of these values has been checked against measurements.", "atoms_in_the_cell": {"Ge": 7, "Sb": 8, "Se": 9, "Te": 55}, "shows_crystalline_order": false, "formation_energy_ev_per_atom": 0.025, "r2scan_gap_ev": 0.235, "r2scan_gap_without_tail_states_ev": 1.054, "hse06_gap_ev": 0.356, "hse06_gap_without_tail_states_ev": 1.401, "relaxation": {"converged": true, "steps": 16, "energy_change_ev": -2.526, "largest_force_left_ev_per_angstrom": 0.06}, "structure_from_the_learned_potential": {"cubic_cell_side_angstrom": 14.003, "positions_angstrom": {"Ge": [[1.551, 12.3, 1.591], [6.802, 2.299, 1.635], [6.706, 6.971, 10.095], [13.372, 1.603, 5.905], [4.331, 13.007, 13.586], [4.815, 0.145, 10.638], [10.821, 8.334, 5.78]], "Sb": [[4.625, 10.346, 10.092], [9.633, 13.58, 2.457], [8.304, 11.95, 6.879], [13.673, 9.333, 3.448], [11.261, 10.638, 8.972], [8.75, 4.587, 8.461], [6.318, 4.372, 12.471], [8.51, 6.034, 3.299]], "Se": [[9.472, 8.894, 7.62], [7.184, 6.253, 0.148], [5.249, 12.588, 8.902], [13.61, 13.13, 0.455], [4.648, 9.015, 7.823], [6.276, 13.91, 12.515], [11.015, 9.169, 11.127], [3.382, 13.846, 1.618], [6.577, 6.013, 7.919]], "Te": [[2.352, 3.734, 7.893], [13.471, 2.358, 12.83], [1.599, 4.116, 1.883], [5.969, 9.067, 2.826], [13.136, 12.565, 10.337], [4.483, 4.815, 4.794], [8.803, 2.94, 0.052], [10.489, 5.758, 5.296], [13.39, 8.615, 6.168], [1.458, 6.329, 13.253], [10.007, 8.436, 1.556], [10.958, 12.473, 5.929], [4.85, 10.459, 13.895], [12.925, 1.198, 3.37], [10.305, 10.103, 3.836], [8.907, 5.847, 11.017], [9.161, 12.48, 9.511], [10.277, 2.12, 3.545], [0.81, 11.846, 4.062], [0.061, 4.164, 6.266], [1.23, 4.041, 11.579], [5.123, 11.716, 4.761], [11.187, 2.305, 11.216], [11.694, 4.981, 0.844], [13.295, 5.082, 3.15], [0.718, 6.915, 9.036], [4.505, 6.29, 11.29], [7.257, 9.477, 10.498], [2.244, 8.068, 3.038], [11.287, 1.016, 7.356], [7.56, 0.65, 6.324], [7.899, 2.224, 9.843], [12.007, 3.73, 8.925], [10.001, 0.367, 13.754], [5.005, 6.835, 1.384], [6.859, 7.634, 5.005], [1.313, 1.482, 9.132], [2.089, 10.065, 0.24], [6.845, 13.759, 2.26], [12.843, 10.672, 0.108], [8.332, 10.323, 0.345], [5.126, 2.528, 9.566], [2.939, 2.703, 3.906], [4.631, 3.116, 0.422], [12.095, 6.49, 9.892], [7.243, 3.46, 4.022], [2.538, 13.532, 11.773], [1.014, 11.082, 8.997], [1.219, 8.957, 10.834], [4.884, 0.352, 5.74], [2.427, 6.706, 5.435], [3.173, 10.485, 6.338], [10.386, 11.351, 12.656], [1.25, 13.987, 6.76], [12.872, 7.25, 13.776]]}}, "structure_relaxed_by_dft": {"cubic_cell_side_angstrom": 14.003, "positions_angstrom": {"Ge": [[1.672, 12.248, 1.669], [6.889, 2.44, 1.796], [6.547, 6.842, 10.045], [13.283, 1.471, 5.921], [4.402, 13.046, 13.641], [4.88, 0.116, 10.678], [10.833, 8.462, 5.586]], "Sb": [[4.76, 10.315, 10.154], [9.804, 13.874, 2.642], [8.329, 11.863, 6.857], [13.788, 9.034, 3.281], [11.47, 10.697, 8.663], [8.62, 4.284, 8.443], [6.293, 4.262, 12.386], [8.214, 6.072, 3.448]], "Se": [[9.533, 9.002, 7.452], [7.39, 6.153, 13.89], [5.512, 12.517, 9.04], [13.87, 13.135, 0.383], [4.592, 9.1, 7.837], [6.279, 0.139, 12.658], [11.564, 8.896, 10.667], [3.418, 13.867, 1.688], [6.33, 5.624, 7.989]], "Te": [[1.986, 3.571, 8.293], [13.944, 2.132, 12.35], [1.419, 4.217, 1.846], [5.917, 8.945, 2.856], [13.172, 12.626, 10.331], [4.177, 4.458, 4.946], [8.823, 3.057, 0.106], [10.403, 5.894, 5.27], [13.421, 8.48, 6.038], [0.815, 6.518, 13.388], [9.398, 8.489, 1.318], [10.89, 12.307, 5.745], [5.057, 10.523, 13.995], [12.968, 0.985, 3.388], [10.37, 10.164, 3.622], [8.817, 5.747, 10.872], [9.287, 12.312, 9.495], [10.506, 2.456, 3.558], [0.707, 11.648, 4.025], [0.056, 4.028, 6.322], [0.797, 4.58, 11.324], [4.81, 12.003, 4.718], [11.286, 2.366, 11.449], [11.432, 5.128, 1.277], [13.291, 5.412, 3.275], [0.982, 7.063, 9.176], [4.419, 6.247, 11.404], [7.39, 9.261, 10.234], [2.511, 8.037, 3.04], [11.131, 1.133, 7.368], [7.648, 0.649, 6.254], [7.913, 1.908, 9.904], [11.754, 3.451, 8.933], [9.884, 0.512, 13.814], [5.41, 6.318, 1.58], [6.737, 7.702, 5.19], [0.862, 1.15, 9.282], [2.278, 10.093, 0.239], [6.931, 13.909, 2.299], [12.874, 10.716, 0.315], [8.637, 10.976, 0.342], [5.181, 2.386, 9.429], [2.42, 2.615, 3.849], [4.668, 3.382, 0.706], [12.144, 6.989, 9.097], [7.5, 3.378, 4.197], [2.644, 13.484, 11.804], [1.164, 11.165, 9.087], [1.326, 9.082, 10.941], [4.887, 0.408, 6.115], [2.701, 6.725, 5.471], [3.129, 10.479, 6.259], [10.835, 11.357, 12.572], [1.234, 13.964, 6.751], [12.172, 7.324, 13.685]]}}, "run_times": ["a learned potential's quench at 0.5 K/ps in LAMMPS, 4 melts to a run, 4 runs (399 to 401 atoms): 4,195 to 4,551 s each on 4 vCPUs (AMD EPYC).", "a learned potential's quench of 6 small cells in LAMMPS (77 atoms): 323 s on 4 vCPUs (AMD EPYC).", "r²SCAN-D3 relaxation, 6 runs (77 to 81 atoms): 315 to 633 s each on 16 vCPUs (Intel Xeon).", "r²SCAN-D3 single point, 6 runs (77 to 81 atoms): 15 to 26 s each on 16 vCPUs (Intel Xeon).", "HSE06 single point, 6 runs (77 to 81 atoms): 53 to 77 s each on 16 vCPUs (Intel Xeon)."]}